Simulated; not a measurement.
{"formula": "Y5Sn3S", "space_group": "P6_3/mcm", "property": "orbital make-up of the electronic states", "method": {"name": "r²SCAN, with Löwdin's projections of the states", "program": "our DFT code", "known_error": "In our tests on 61 crystals, our DFT code and VASP agreed within 0.05 eV on a centre and 1 point on a share nine times in ten, but another choice of orbitals often changes a share by 10 to 60% of itself, and typically moves a centre by 0.1 eV, or by 0.3 for an early metal's d and 0.7 for a metal's p."}, "notes": ["Our DFT code projects the states on free atoms' orbitals, made orthogonal by Löwdin's method, and our own script averages over energy, so counts and shares are approximate.", "A shell's centre is the mean energy of the middle 80% of its filled states, over all its element's atoms, and its marks are the means around their 10% and 90% points. Its count includes its share of the bonds, so a formally empty shell has one too.", "Energies are from the Fermi level, and states are counted down to −17 eV. A shell may have gaps between its marks, so its centre is a mean and needn't be a level. Weight in a distant band can pull a mark far out, and the centre too.", "Densities of states are of both spins, and are converged to about 5%, except beside narrow peaks and in dips. Those at the Fermi level are averaged over about 0.1 eV, so beside a steep edge they take in its tail.", "The rest of the states lies in shells that aren't named, such as most elements' outer s, or in no orbital, as between the atoms. Most metals' empty p shells aren't projected on, so their neighbours' counts and shares take in part of that weight.", "The d shell of Y is wide enough to take in part of the neighbours' states, so its weight in the filled states and at the Fermi level can be too high.", "These states are calculated without spin–orbit coupling, which would split Sn 5p."], "structure": {"cell": {"a": 9.025, "c": 6.686}, "sites": [["Y", "4d", "1/3", "2/3", 0], ["Y", "6g", 0.2445, 0, 0.25], ["Sn", "6g", 0.6023, 0, 0.25], ["S", "2b", 0, 0, 0]], "relaxed_in": "r²SCAN", "starting_structure": "a guess, made by putting other elements into another crystal's structure, and relaxing or resizing it with learned potentials"}, "values": {"filled_shells": {"Y 4d": {"electrons_per_atom": 2.0, "centre_eV": -2.42, "lower_mark_eV": -6.8, "upper_mark_eV": -0.5}, "Sn 5s": {"electrons_per_atom": 1.4, "centre_eV": -7.54, "lower_mark_eV": -8.3, "upper_mark_eV": -5.7}, "Sn 5p": {"electrons_per_atom": 3.2, "centre_eV": -2.12, "lower_mark_eV": -3.7, "upper_mark_eV": -1.0}, "S 3p": {"electrons_per_atom": 4.6, "centre_eV": -4.92, "lower_mark_eV": -5.9, "upper_mark_eV": -3.1}}, "states_at_the_fermi_level_per_eV_per_atom": 0.47, "mean_states_per_eV_per_atom_in_ranges_from_the_fermi_level": {"−1.5 to 0 eV": 0.48, "−0.3 to 0 eV": 0.36, "0 to 0.3 eV": 0.64, "0 to 1.5 eV": 0.62}, "shares_at_the_fermi_level_percent": {"Y 4d": 88, "Sn 5p": 4, "S 3p": 1, "the rest": 7}, "states_at_the_fermi_level_per_eV_per_atom_of_its_element": {"Y 4d": 0.74, "Sn 5s": 0.005, "Sn 5p": 0.057, "S 3p": 0.042}}, "ground_state": {"method": "r²SCAN", "program": "our DFT code", "energy_above_hull_meV_per_atom": 0, "magnetic_order": "none"}, "notes_on_the_results": {"notes": ["Within 1.5 eV of the Fermi level the density of states, per eV and atom and averaged over about 0.1 eV, is highest (0.98) at −0.95 eV. It stays above half of that from −2.63 to −0.73 eV, which reaches beyond those 1.5 eV. Within 1.5 eV of the Fermi level it is lowest (0.11) at −0.45 eV."]}, "run_times": {"this_property": ["Our DFT code, r²SCAN single point with density of states (18 atoms, 150 k-points, 810-point k-mesh for the density of states): 33 s on 16 vCPUs (AMD EPYC)."]}}